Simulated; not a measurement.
{"formula": "Na2EuMgSb2", "space_group": "Pmc2_1", "property": "orbital make-up of the electronic states", "method": {"name": "r²SCAN+rVV10, with Löwdin's projections of the states", "program": "our DFT code", "known_error": "In our tests on 61 crystals, our DFT code and VASP agreed within 0.05 eV on a centre and 1 point on a share nine times in ten, but another choice of orbitals often changes a share by 10 to 60% of itself, and typically moves a centre by 0.1 eV, or by 0.3 for an early metal's d and 0.7 for a metal's p."}, "notes": ["Our DFT code projects the states on free atoms' orbitals, made orthogonal by Löwdin's method, and our own script averages over energy, so counts and shares are approximate.", "A shell's centre is the mean energy of the middle 80% of its filled states, over all its element's atoms, and its marks are the means around their 10% and 90% points. Its count includes its share of the bonds, so a formally empty shell has one too.", "Energies are from the valence-band top, and states are counted down to −12 eV, or −17 for Eu 5d, Sb 5s and Sb 5p. A shell may have gaps between its marks, so its centre is a mean and needn't be a level. Weight in a distant band can pull a mark far out, and the centre too.", "The shares of the highest filled and the lowest empty state are means over any states that are degenerate with them. Those within 0.3 eV can differ, since a flatter band nearby can outweigh that state.", "The rest of the states lies in shells that aren't named, such as most elements' outer s, or in no orbital, as between the atoms. Most metals' empty p shells aren't projected on, so their neighbours' counts and shares take in part of that weight.", "The d shell of Eu is wide enough to take in part of the neighbours' states, so its weight in the filled states can be too high.", "These states are calculated without spin–orbit coupling, which would split Eu 4f and Sb 5p, and could mix or swap the make-up of the band edges.", "The remaining notes are on the crystal's structure and ground state.", "r²SCAN can make the volume of a compound of divalent Eu 5% too small.", "r²SCAN puts europium's filled 4f states too high, so the real gap may be much wider than r²SCAN's.", "The ground state's two gaps alone don't show whether spin–orbit coupling has inverted the bands.", "r²SCAN+rVV10 can choose the wrong magnetic order, or give one to a crystal that really has none."], "caution": "The crystal's structure or ground state is in some doubt; see the notes after the results.", "structure": {"cell": {"a": 4.769, "b": 9.04, "c": 7.904}, "sites": [["Na", "2a", 0, 0.1628, 0], ["Na", "2b", 0.5, 0.0823, 0.3214], ["Eu", "2a", 0, 0.4453, 0.3578], ["Mg", "2b", 0.5, 0.3126, 0.7016], ["Sb", "2a", 0, 0.1634, 0.6074], ["Sb", "2b", 0.5, 0.3779, 0.0727]], "relaxed_in": "r²SCAN+rVV10", "starting_structure": "a guess, made by putting other elements into another crystal's structure, and relaxing or resizing it with learned potentials"}, "values": {"filled_shells": {"Eu 5d": {"electrons_per_atom": 1.6, "centre_eV": null, "lower_mark_eV": null, "upper_mark_eV": -1.5}, "Eu 4f": {"electrons_per_atom": 6.9, "centre_eV": -0.23, "lower_mark_eV": -0.3, "upper_mark_eV": -0.2}, "Sb 5s": {"electrons_per_atom": 1.6, "centre_eV": -9.41, "lower_mark_eV": -9.8, "upper_mark_eV": -8.0}, "Sb 5p": {"electrons_per_atom": 4.4, "centre_eV": -2.47, "lower_mark_eV": -3.9, "upper_mark_eV": -1.5}}, "shares_within_0.3_eV_of_the_valence_band_top_percent": {"Eu 4f": 97, "Sb 5p": 1, "Eu 5d": 1, "the rest": 1}, "shares_within_0.3_eV_of_the_conduction_band_bottom_percent": {"Eu 5d": 47, "Sb 5p": 13, "Eu 4f": 11, "Sb 5s": 1, "the rest": 29}, "shares_of_the_highest_filled_state_percent": {"Eu 4f": 79, "Sb 5p": 15, "Eu 5d": 3, "Sb 5s": 1, "the rest": 3}, "shares_of_the_lowest_empty_state_percent": {"Eu 5d": 56, "Eu 4f": 20, "Sb 5p": 9, "the rest": 15}, "other_spins_edge_below_the_valence_band_top_eV": 0.93, "other_spins_edge_above_the_conduction_band_bottom_eV": 0.2, "top_and_bottom_have_opposite_spins": false}, "ground_state": {"method": "r²SCAN+rVV10", "program": "our DFT code", "energy_above_hull_meV_per_atom": 0, "magnetic_order": "ferromagnetic", "kind_of_order_is_decided_in_this_method": false}, "notes_on_the_results": {"notes": ["Part of Eu 5d lies far down, among the s bands, which pull its lower mark down to −9.4 eV, and can pull its centre too, which comes out at −3.42 eV, so neither is given as a value.", "The remaining notes are on the crystal's structure and ground state.", "The magnetic order is undecided, since the lowest states are too close to rank with confidence."]}, "run_times": {"this_property": ["Our DFT code, r²SCAN+rVV10 single point with density of states (12 atoms, 96 k-points, 504-point k-mesh for the density of states, spin-polarised): 3.8 min on 16 vCPUs (Intel Xeon)."]}}